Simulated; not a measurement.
{"property": "segregation of a dopant, solute or vacancy to a planar fault", "host": "GaAs", "host_structure": "zinc-blende", "fault": "coherent twin boundary on (1 1 1)", "guest": "interstitial Li, at a charge of +1", "series": ["Interstitials at the coherent twin boundary on (1 1 1) in zinc-blende GaAs"], "definition": "A segregation energy is that of the cell with the guest at a site, less that with it at the reference, 6.2 Å from the fault's middle. A negative one means that the fault binds the guest. The twin is a rotated one, which keeps the crystal's polarity. The cell has a uniform background of opposite charge, and no free carriers. The record is for this charge alone, which needn't be the stable one. The fault is polar: in r²SCAN an electron's potential energy steps by +0.001 eV across it, as the height rises towards the cation face. So a positive guest lies 0.001 eV higher anywhere below the fault, until free carriers screen the step. Its energies are shifted to count from the crystal on the other side, with the repeated cell's own field taken out. Every method takes r²SCAN's step, so they agree more than they otherwise would. ", "method": "r²SCAN in VASP 6.6.1, with plane waves and PAW, in a fixed periodic cell of 240 sites, in which the faults lie 16 Å apart and the guest 13.9 Å from its images. The learned potential PET-MAD, which knows no charge, relaxed 29 starts, in the empty spheres and bonds near the fault and far from it. r²SCAN relaxed every atom from 19 starts, among them the potential's lowest forms, shaken and without symmetry. It took the PAW files As, Ga and Li_sv, and our own optimiser moved the atoms. Any Bader charges are critic2's, on VASP's grid, and any moments are within the PAW spheres. The plane waves had a cutoff of 520 eV, with Gaussian smearing of 0.01 eV, and energies are taken to zero width. The k-mesh was 2×2×1, shifted off Γ. Each final structure was run with and without spin, unless it had closed shells and a gap of over 0.4 eV, and the lower state kept. HSE06 and PBEsol repeated the main sites as single points on r²SCAN's structures, at 520 and 520 eV. The structures were scaled by 1.002 for PBEsol, which brings the pure host to that functional's own volume. HSE06 began from r²SCAN's spin, at the one k-point (¼, ¼, ¼) and with a coarser grid for the orbitals, and its energies add r²SCAN's change from those to its own mesh and grid. There is no spin–orbit coupling, and no vibration or temperature. Neighbours are listed out to 3.00 Å, or to 1.22 times the nearest one's distance if that is more. The clean fault's and the perfect crystal's values are from smaller cells, with their own meshes and cutoffs. VASP's warning BRMIX is harmless where it comes from starting a charged cell with neutral atoms' densities.", "known_errors": "No segregation energy has been checked against a measurement. Wider or longer cells moved ten guests' energies by 0.003 eV (3%) on average, and at most by 0.019. A search with about three times the starts, and harder shakes, changed one of 32 cases drawn at random by over 0.01 eV: an interstitial H, by 0.08. None of those guests had a lone pair. Any checks and tests that are quoted were made in another program, our DFT code, on like cells. On 33 cases in semiconductors, the two programs' segregation energies differed on average by 0.005 eV (2%) in r²SCAN and 0.004 (2%) in HSE06, and at most by 0.04 of 1.5 eV.", "segregation_energy_on_the_lowest_site_found_in_the_fault's_own_layers_eV": {"r2SCAN": -0.014, "HSE06": -0.007, "PBEsol": -0.044}, "agreement": "A method is within 0.01 of zero, so the sign is unsure. They span 0.037, or 171% of their mean size.", "sites": [{"height_ang": 0.0, "segregation_energy_eV": {"r2SCAN": -0.014, "HSE06": -0.007, "PBEsol": -0.044}, "r2SCAN": {"neighbours_ang": "1 As at 2.636, 2 As at 2.651, 1 Ga at 2.716, 2 Ga at 2.729, 2 As at 3.083, 1 As at 3.098, 2 Ga at 3.131, 1 Ga at 3.146", "bader_charge_e": 0.9, "gap_on_a_mesh_that_misses_the_band_edges_eV": 1.63}}, {"height_ang": 0.07, "segregation_energy_eV": {"r2SCAN": 0.485}, "r2SCAN": {"neighbours_ang": "1 As at 2.303, 1 Ga at 2.314, 3 As at 2.578, 3 Ga at 2.718", "bader_charge_e": 0.8, "gap_on_a_mesh_that_misses_the_band_edges_eV": 1.63}}, {"height_ang": -1.66, "segregation_energy_eV": {"r2SCAN": 0.516}, "r2SCAN": {"neighbours_ang": "3 As at 2.409, 3 Ga at 2.511", "bader_charge_e": 0.9, "gap_on_a_mesh_that_misses_the_band_edges_eV": 1.62}}, {"height_ang": 2.87, "segregation_energy_eV": {"r2SCAN": 0.121}, "r2SCAN": {"neighbours_ang": "1 Ga at 2.581, 3 Ga at 2.592, 2 As at 2.824, 2 As at 2.832, 2 As at 2.839", "bader_charge_e": 0.9, "gap_on_a_mesh_that_misses_the_band_edges_eV": 1.63}}, {"height_ang": -2.88, "segregation_energy_eV": {"r2SCAN": -0.014}, "r2SCAN": {"neighbours_ang": "3 As at 2.500, 1 As at 2.503, 1 Ga at 2.888, 3 Ga at 2.895, 2 Ga at 2.900", "bader_charge_e": 0.9, "gap_on_a_mesh_that_misses_the_band_edges_eV": 1.66}}, {"height_ang": -3.67, "segregation_energy_eV": {"r2SCAN": 0.129}, "r2SCAN": {"neighbours_ang": "2 Ga at 2.586, 1 Ga at 2.593, 1 Ga at 2.598, 1 As at 2.812, 1 As at 2.821, 1 As at 2.828, 1 As at 2.835, 1 As at 2.841, 1 As at 2.848", "bader_charge_e": 0.9, "gap_on_a_mesh_that_misses_the_band_edges_eV": 1.67}}, {"height_ang": 3.7, "segregation_energy_eV": {"r2SCAN": -0.009}, "r2SCAN": {"neighbours_ang": "3 As at 2.499, 1 As at 2.508, 3 Ga at 2.889, 3 Ga at 2.897", "bader_charge_e": 0.9, "gap_on_a_mesh_that_misses_the_band_edges_eV": 1.66}}, {"height_ang": -6.15, "role": "the reference", "stands_at_eV": 0.001, "r2SCAN": {"neighbours_ang": "1 As at 2.497, 3 As at 2.503, 3 Ga at 2.890, 3 Ga at 2.899", "bader_charge_e": 0.9, "gap_on_a_mesh_that_misses_the_band_edges_eV": 1.69}}, {"height_ang": 6.17, "segregation_energy_eV": {"r2SCAN": 0.139}, "r2SCAN": {"neighbours_ang": "1 Ga at 2.580, 1 Ga at 2.588, 2 Ga at 2.595, 1 As at 2.816, 2 As at 2.825, 2 As at 2.838, 1 As at 2.847", "bader_charge_e": 0.9, "gap_on_a_mesh_that_misses_the_band_edges_eV": 1.66}}, {"height_ang": -6.95, "segregation_energy_eV": {"r2SCAN": 0.14}, "r2SCAN": {"neighbours_ang": "2 Ga at 2.583, 1 Ga at 2.588, 1 Ga at 2.604, 1 As at 2.813, 2 As at 2.823, 2 As at 2.841, 1 As at 2.850", "bader_charge_e": 0.9, "gap_on_a_mesh_that_misses_the_band_edges_eV": 1.67}}], "clean_fault_r2SCAN": {"energy_mJ_per_m2": 24.1, "expansion_along_the_normal_ang": 0.014, "volume_for_each_site_ang3": 22.83}, "perfect_crystal_r2SCAN": {"space_group": "F-43m (216)", "unstrained_cell_to_which_the_indices_refer": {"a_ang": 5.672, "b_ang": 5.672, "c_ang": 5.672, "alpha": 90.0, "beta": 90.0, "gamma": 90.0}, "bulk_modulus_at_fixed_shape_and_sites_GPa": 74, "unstrained_gap_on_its_own_denser_mesh_eV": 0.98}, "structures_r2SCAN": {"about": "The atoms are those nearest the guest, in Å from it, with z along the fault's normal.", "cell_ang": [[12.032, -6.947, 0.0], [0.0, 13.893, 0.0], [0.0, 0.0, 32.775]], "at_a_height_of_0.0_ang": ["Li 0.000 0.000 0.000", "As -2.015 1.161 1.241", "As 2.033 1.159 1.241", "As 0.011 -2.344 1.241", "Ga -2.076 1.200 -1.275", "Ga 2.097 1.196 -1.272", "Ga 0.012 -2.415 -1.273", "As -1.987 -1.160 -2.050", "As 0.011 2.302 -2.050", "As 2.011 -1.162 -2.051", "Ga 0.010 2.338 2.082", "Ga -2.021 -1.181 2.083", "Ga 2.041 -1.181 2.082"], "at_the_reference": ["Li 0.000 0.000 0.000", "As 0.002 0.000 -2.497", "As -2.040 -1.180 0.839", "As 0.001 2.356 0.842", "As 2.042 -1.180 0.841", "Ga -2.043 -1.182 -1.666", "Ga 0.002 2.361 -1.664", "Ga 2.048 -1.181 -1.664", "Ga -2.043 1.179 1.681", "Ga 0.001 -2.361 1.681", "Ga 2.046 1.179 1.684"]}, "run_times": ["r²SCAN relaxation of the perfect crystal, in VASP (2 atoms): 119 s on 16 vCPUs (AMD EPYC).", "r²SCAN relaxation of a fault, with single points of it and of the perfect crystal, in VASP, 2 runs (20 to 44 atoms): 1,407 to 1,869 s each on 32 vCPUs (AMD EPYC).", "a search of a guest's sites and forms on the learned potential PET-MAD (240 atoms): 266 s on 16 vCPUs (AMD EPYC).", "r²SCAN runs of the wide cell without a guest, in VASP, 2 runs (240 atoms): 1,923 to 3,618 s each on 32 vCPUs (AMD EPYC).", "r²SCAN relaxation and single point of a guest at one site, in VASP, 19 runs (241 atoms): 4,369 to 18,956 s each on 32 vCPUs (AMD EPYC, Intel Xeon).", "HSE06 single points on r²SCAN's structures, in VASP, 2 runs (241 atoms): 6,258 to 7,419 s each on 32 vCPUs (AMD EPYC).", "PBEsol search for the perfect crystal's volume, in VASP (2 atoms): 22 s on 16 vCPUs (Intel Xeon).", "PBEsol single points on r²SCAN's structures, in VASP, 2 runs (241 atoms): 547 to 791 s each on 32 vCPUs (AMD EPYC, Intel Xeon)."]}